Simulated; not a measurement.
{"material": "I-42d SiO₂(110) on Pca2₁ ZrO₂(100)", "family": "junctions of semiconductors and insulators", "design": {"substrate": "ZrO2 Pca2_1", "film": "SiO2 I-42d", "fit": 1}, "method": "One abrupt interface between two stoichiometric slabs in vacuum, at 0 K, with the film strained to the substrate. Indices are on the axes of each space group's standard setting. Each crystal was relaxed beforehand in r²SCAN+rVV10 in VASP. The learned potential PET-MAD ranked its faces and endings, and with D3 chose the arrangement, and but for magnetic metals and some other magnets set the film's thinning and inner displacements and each slab's far face, which DFT holds as they are. r²SCAN+rVV10 in our DFT code (PAW, 480 eV, dipole correction) relaxed up to 6 Å on each side of the interface, and the same atoms of each slab alone, for up to three pairs of endings. The values are those of the pair with the highest work of separation less the cost of its two cuts, which is the potential's less what the bare slabs gain in DFT. Band edges are those of the unstrained bulk crystals in HSE06, plus any spin–orbit shift from r²SCAN in VASP, lined up by the atoms' potentials in each slab's middle, and followed to the interface along any field there.", "check_against_measurements": {"summary": "The valence offsets were compared with published measurements on 103 pairs, whatever face was measured, and the conduction offsets on 40, many of them derived from measured gaps. They were 0.91 and 0.93 eV off (root mean square). Half of the valence offsets were within 0.38 eV, but 19 missed by over 1 eV, and the worst by 3.9 eV. Sorted afterwards, those with a face that is said to be made neutral by a partly filled plane, or with a warning of a field, did no better than predicting no change, and those with a gap of over 6 eV were about 1.2 eV off. The work and the dipole are unchecked. About a fifth of the library was added after this comparison: most of its magnets, ordered alloys and semimetals, every crystal of over 24 atoms, and those with Pr, Nd or a noble gas.", "properties": {"valence offset": {"bar": "missed, with a mean error in a change of 0.92 eV, against a bar of 0.35 and 1.76 for predicting no change", "least_change_taken_as_resolved": "0.95 eV"}, "conduction offset": {"bar": "missed, with a mean error in a change of 0.70 eV, against a bar of 0.35 and 1.42 for predicting no change", "least_change_taken_as_resolved": "0.95 eV"}}}, "known_limit": "Our DFT code often warns that a k-mesh, which is shifted off Γ, lacks the crystal's symmetry. For 107 bulk crystals with that warning, the HSE06 gaps were within 0.1 eV of VASP's. Its effect on the slabs is untested.", "warnings": ["Nothing tests how far the two crystals would react in time, or whether this interface could be grown. Other faces, endings or oxygen contents can give very different values."], "caution": "Some of these results are doubtful; see the notes after them.", "substrate": {"formula": "ZrO2", "space_group": "Pca2_1", "lattice_lengths_A": [5.272, 5.064, 5.085], "face": "(100)", "cells_in_the_ending": 1, "outer_planes_before_relaxing": "O, O at 0.5 Å, Zr at 1.1 Å, Zr at 1.4 Å (the cut goes through a plane of O₂, and leaves it partly filled, with O)", "on_the_relaxed_bare_face": "each element's outermost atom lies at a depth of 0.0 Å for O and 0.9 Å for Zr", "hse06_gap_eV": 5.5, "r2scan_rvv10_gap_without_spin_orbit_coupling_eV": 4.39, "spin_orbit_coupling_included": true, "bare_ionisation_energy_eV": 8.54, "bare_electron_affinity_eV": 3.04}, "film": {"formula": "SiO2", "space_group": "I-42d", "lattice_lengths_A": [4.886, 4.886, 7.298], "face": "(110)", "cells_in_the_ending": 1, "outer_planes_before_relaxing": "O, Si at 0.5 Å, O at 1.0 Å, O at 1.7 Å", "on_the_relaxed_bare_face": "each element's outermost atom lies at a depth of 0.0 Å for O and 0.8 Å for Si", "note": "The lattice lengths are the unstrained crystal's, and the bare levels the strained film's.", "hse06_gap_eV": 7.83, "r2scan_rvv10_gap_without_spin_orbit_coupling_eV": 6.53, "spin_orbit_coupling_included": false, "bare_ionisation_energy_eV": 11.2, "bare_electron_affinity_eV": 3.37}, "fit": "1 cell of SiO₂(110) on 1 of ZrO₂(100), with [1-1-1] along [010], in 25.8 Å² and 75 atoms; the film is strained by +3.9% and −1.7% in the plane and +0.0% along its normal", "values": {"valence_offset_eV": -1.25, "conduction_offset_eV": 1.07, "work_of_separation_J_per_m2": 3.12, "shortest_distance_across_A": 1.64, "interface_dipole_eV": 1.4, "alignment": "straddling (type I), with the lower conduction edge in ZrO₂ and the higher valence edge in ZrO₂"}, "standard_errors": {}, "definitions": {"valence_offset_eV": "The film's valence edge less the substrate's.", "conduction_offset_eV": "The film's conduction edge less the substrate's.", "work_of_separation_J_per_m2": "The energy to part the interface into two relaxed slabs, with the film still strained.", "shortest_distance_across_A": "The shortest distance between an atom of the substrate and one of the film.", "interface_dipole_eV": "How far joining raises the film's levels against the substrate's, from where a common vacuum level puts them."}, "search": ["the learned potential PET-MAD, with D3's dispersion, relaxed 32 placings, and has a work of separation of 3.11 J/m² for this one", "ZrO₂ ends, before relaxing and in one cell of its face, in O, O at 0.5 Å, Zr at 1.1 Å, Zr at 1.4 Å (the cut goes through a plane of O₂, and leaves it partly filled, with O)", "SiO₂ ends, before relaxing and in one cell of its face, in O, Si at 0.5 Å, O at 1.0 Å, O at 1.7 Å"], "other_endings": [], "bonding": "shortest distance across 1.64 Å (Si–O, the film's atom first); contacts within 1.17 times their covalent radii and 0.7 Å of both atoms' shortest: Si–O 3.9 per nm² at 1.64 Å, O–Zr 7.8 per nm² at 2.18–2.27 Å", "structure": {"cell_A": [[5.064, 0.0, 0.0], [0.0, 5.085, 0.0], [0.0, 0.0, 50.4]], "symbols": "O O Zr Zr O O O O Zr Zr O O O O Zr Zr O O O O Zr Zr O O O O Zr Zr O O O O Zr Zr O O O O Zr Zr O O O Si O O Si O O Si O O Si O O Si O O Si O O Si O O Si O O Si O O Si O O Si O", "substrate_atoms": 42, "positions_from_the_learned_potential_A": [[0.03, 3.84, 6.71], [2.51, 1.14, 6.89], [1.22, 2.55, 7.66], [3.83, 5.04, 7.82], [2.74, 3.48, 8.52], [0.1, 1.27, 8.77], [0.11, 3.8, 9.31], [2.77, 0.86, 9.64], [3.85, 2.54, 10.26], [1.19, 5.06, 10.55], [2.21, 3.31, 11.14], [4.89, 1.26, 11.56], [4.88, 3.8, 11.88], [2.17, 0.71, 12.35], [1.18, 2.55, 12.89], [3.88, 0.01, 13.21], [2.89, 3.25, 13.75], [0.19, 1.27, 14.28], [0.19, 3.81, 14.46], [2.89, 0.71, 14.99], [3.88, 2.55, 15.52], [1.18, 0.01, 15.85], [2.17, 3.25, 16.39], [4.87, 1.27, 16.91], [4.87, 3.81, 17.1], [2.17, 0.71, 17.62], [1.18, 2.55, 18.16], [3.88, 0.01, 18.48], [2.89, 3.25, 19.02], [0.18, 1.27, 19.51], [0.2, 3.81, 19.75], [2.87, 0.72, 20.26], [3.87, 2.54, 20.79], [1.22, 5.05, 21.13], [2.2, 3.27, 21.72], [4.9, 1.22, 22.08], [4.83, 3.76, 22.38], [2.2, 0.76, 23.01], [1.03, 2.45, 23.47], [3.95, 5.06, 23.75], [2.65, 3.51, 24.56], [4.86, 1.41, 24.64], [4.55, 3.06, 43.69], [4.3, 1.85, 42.82], [2.91, 1.11, 42.51], [0.33, 1.13, 41.88], [1.83, 1.31, 41.32], [2.1, 2.8, 40.75], [2.04, 0.26, 40.13], [1.81, 3.85, 39.57], [0.29, 3.61, 39.07], [2.82, 3.63, 38.33], [4.34, 3.87, 37.83], [4.6, 0.29, 37.32], [4.6, 2.84, 36.63], [4.34, 1.33, 36.11], [2.82, 1.09, 35.61], [0.29, 1.08, 34.88], [1.81, 1.33, 34.38], [2.07, 2.84, 33.86], [2.07, 0.29, 33.17], [1.81, 3.87, 32.65], [0.29, 3.63, 32.15], [2.82, 3.63, 31.42], [4.34, 3.87, 30.92], [4.54, 0.3, 30.4], [4.64, 2.84, 29.72], [4.34, 1.35, 29.19], [2.82, 1.22, 28.66], [0.29, 1.02, 27.98], [1.76, 1.43, 27.46], [1.79, 2.98, 27.02], [2.15, 0.42, 26.24], [1.68, 4.02, 25.78], [0.27, 3.93, 25.0]], "relaxed_positions_A": [[0.03, 3.84, 6.71], [2.51, 1.14, 6.89], [1.22, 2.55, 7.66], [3.83, 5.04, 7.82], [2.74, 3.48, 8.52], [0.1, 1.27, 8.77], [0.11, 3.8, 9.31], [2.77, 0.86, 9.64], [3.85, 2.54, 10.26], [1.19, 5.06, 10.55], [2.21, 3.31, 11.14], [4.89, 1.26, 11.56], [4.88, 3.8, 11.88], [2.17, 0.71, 12.35], [1.18, 2.55, 12.89], [3.88, 0.01, 13.21], [2.89, 3.25, 13.75], [0.19, 1.27, 14.28], [0.19, 3.81, 14.46], [2.89, 0.71, 14.99], [3.88, 2.55, 15.52], [1.18, 0.01, 15.85], [2.17, 3.25, 16.39], [4.87, 1.27, 16.91], [4.87, 3.81, 17.1], [2.17, 0.71, 17.62], [1.18, 2.55, 18.16], [3.88, 0.01, 18.48], [2.89, 3.25, 19.02], [0.18, 1.27, 19.51], [0.2, 3.82, 19.75], [2.87, 0.72, 20.27], [3.87, 2.54, 20.79], [1.22, 5.05, 21.13], [2.2, 3.27, 21.72], [4.91, 1.22, 22.08], [4.83, 3.77, 22.39], [2.2, 0.77, 23.01], [1.03, 2.45, 23.47], [3.94, 5.07, 23.75], [2.65, 3.51, 24.57], [4.87, 1.42, 24.64], [4.55, 3.06, 43.68], [4.3, 1.85, 42.81], [2.91, 1.11, 42.51], [0.33, 1.13, 41.88], [1.83, 1.31, 41.32], [2.1, 2.8, 40.75], [2.04, 0.25, 40.13], [1.81, 3.85, 39.56], [0.29, 3.61, 39.06], [2.82, 3.63, 38.33], [4.34, 3.87, 37.83], [4.6, 0.29, 37.31], [4.6, 2.84, 36.62], [4.34, 1.33, 36.1], [2.82, 1.08, 35.6], [0.29, 1.08, 34.87], [1.81, 1.33, 34.37], [2.07, 2.84, 33.85], [2.07, 0.29, 33.16], [1.81, 3.87, 32.65], [0.29, 3.63, 32.15], [2.82, 3.63, 31.42], [4.34, 3.87, 30.92], [4.54, 0.3, 30.4], [4.65, 2.84, 29.71], [4.34, 1.35, 29.19], [2.82, 1.23, 28.66], [0.29, 1.01, 27.99], [1.76, 1.44, 27.46], [1.78, 2.99, 27.02], [2.15, 0.42, 26.24], [1.67, 4.02, 25.78], [0.27, 3.94, 25.0]], "largest_force_eV_per_A": 0.036}, "notes_on_the_results": {"warnings": ["ZrO₂'s bare levels, and so the dipole, are those of its partly filled plane, and may be far from a real surface's. So may the line-up, where the crystals hardly bond."]}, "run_times": ["structure search with the learned potential PET-MAD and D3 (75 atoms): 197 s on 16 vCPUs (AMD EPYC).", "r²SCAN+rVV10 potentials and edges of a bulk crystal in our DFT code, 2 runs (6 to 12 atoms): 6 to 8 s each on 16 vCPUs (AMD EPYC, Intel Xeon).", "HSE06 band edges of a bulk crystal in our DFT code, 2 runs (6 to 12 atoms): 8 s each on 16 vCPUs (AMD EPYC).", "r²SCAN+rVV10 relaxation of a slab in our DFT code, 3 runs (33 to 75 atoms): 42 to 169 s each on 16 vCPUs (Intel Xeon).", "r²SCAN+rVV10 single point of a slab in our DFT code, 3 runs (33 to 75 atoms): 15 to 40 s each on 16 vCPUs (Intel Xeon)."]}